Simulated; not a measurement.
{"material": "P6₃/mmc NiSb(10-10) on R-3c AlF₃(01-12)", "family": "metals on semiconductors and insulators", "design": {"substrate": "AlF3", "film": "NiSb", "fit": 1}, "method": "One abrupt interface between two stoichiometric slabs in vacuum, at 0 K, with the film strained to the substrate. Each crystal was relaxed beforehand in r²SCAN+rVV10 in VASP. The learned potential PET-MAD ranked its faces and endings, and with D3 chose the arrangement, and but for a ferromagnet set the film's thinning and inner displacements and each slab's far face, which DFT holds as they are. r²SCAN+rVV10 in our DFT code (PAW, 480 eV, dipole correction) relaxed up to 6 Å on each side of the interface, and the same atoms of each slab alone, for up to three pairs of endings. The values are those of the pair with the highest work of separation less what its two cuts cost in the potential. Band edges are those of the unstrained bulk crystals in HSE06, plus any spin–orbit shift from r²SCAN in VASP, lined up by the atoms' potentials in each slab's middle, and followed to the interface along any field there.", "check_against_measurements": {"summary": "The barriers were compared with published measurements on 249 pairs, whatever face was measured and with a pair's two barriers related by its measured gap, and were 0.45 eV off for electrons and 0.53 for holes (root mean square), with the largest misses on wide gaps. Their differences between two substrates under one metal beat predicting none, though for electrons only narrowly without the gaps of over 5 eV, but those between two metals on one substrate didn't: they were 0.44 eV off against 0.38, though 70% of those measured at 0.2 eV or more had the right sign. The works were compared with those of 62 pairs, mostly from liquid drops on ceramics or glass and then raised by 28% (the median by which the solid metals' calculated surface energies exceed their liquids' measured surface tensions), and were 0.76 J/m² too high on average, most of all on nitrides, SiC and diamond, and their differences were worse than predicting none (1.04 against 0.54 J/m²). The dipole is unchecked. Where two metals' barriers were calculated to differ by 0.65 eV or more, the measured difference was typically a third of that, so a ranking of metals is the calculation's, and may not hold in real contacts. The 25 electron barriers that were calculated at 0.6 eV or less, with 1.5 eV or more for holes, were 0.5 eV too low on average. About a fifth of the library was added after this comparison: most of its magnets, ordered alloys and semimetals, every crystal of over 24 atoms, and those with Pr, Nd or a noble gas. Eleven electron barriers with those metals, seven of them Cr's, were then 0.77 eV off, or 0.43 without Cr on BN, which was 2.2 eV too low. Three more were stopped unfinished.", "properties": {"electron barrier": {"bar": "missed, with an error in a change of substrate of 0.63 eV, against a bar of 0.40 and 1.31 for predicting no change", "least_change_taken_as_resolved": "0.65 eV"}, "hole barrier": {"bar": "missed, with an error in a change of substrate of 0.80 eV, against a bar of 0.40 and 1.71 for predicting no change", "least_change_taken_as_resolved": "0.8 eV"}}, "failed": {"a barrier's change between two metals on one substrate": "an error of 0.44 eV, against a bar of 0.40 and 0.38 for predicting no change", "work of separation": "an error in a change of 1.04 J/m², against a bar of 0.45 and 0.54 for predicting no change"}}, "warnings": ["Nothing tests whether the two crystals would react, or whether this interface could be grown. Other faces, endings or oxygen contents can give very different values."], "caution": "Some of these results are doubtful; see the notes after them.", "substrate": {"formula": "AlF3", "space_group": "R-3c", "lattice_lengths_A": [4.795, 4.795, 12.48], "face": "(01-12)", "cells_in_the_ending": 1, "outer_planes_before_relaxing": "F, F₂ at 1.4 Å, Al₂ at 1.7 Å, F₂ at 2.1 Å", "hse06_gap_eV": 10.75, "spin_orbit_coupling_included": false, "bare_ionisation_energy_eV": 13.59, "bare_electron_affinity_eV": 2.84}, "film": {"formula": "NiSb", "space_group": "P6_3/mmc", "lattice_lengths_A": [3.915, 3.915, 5.102], "face": "(10-10)", "cells_in_the_ending": 1, "outer_planes_before_relaxing": "Sb, Ni₂ at 1.1 Å, Sb at 2.3 Å", "bare_work_function_eV": 4.7}, "fit": "5 cells of NiSb(10-10) on 4 of AlF₃(01-12), with [0001] along [01-1-1], in 95.8 Å² and 272 atoms; the film is strained by −2.0% and −2.1% in the plane and +2.0% along its normal", "values": {"electron_barrier_eV": 3.21, "hole_barrier_eV": 7.54, "work_of_separation_J_per_m2": 0.35, "shortest_distance_across_A": 2.92, "interface_dipole_eV": -1.36}, "standard_errors": {}, "definitions": {"electron_barrier_eV": "The substrate's conduction edge less the Fermi level.", "hole_barrier_eV": "The Fermi level less the substrate's valence edge.", "work_of_separation_J_per_m2": "The energy to part the interface into two relaxed slabs, with the film still strained.", "shortest_distance_across_A": "The shortest distance between an atom of the substrate and one of the film.", "interface_dipole_eV": "How far joining raises the film's levels against the substrate's, from where a common vacuum level puts them."}, "search": ["the learned potential PET-MAD, with D3's dispersion, relaxed 32 placings, and has a work of separation of 0.43 J/m² for this one", "AlF₃ ends, before relaxing and in one cell of its face, in F, F₂ at 1.4 Å, Al₂ at 1.7 Å, F₂ at 2.1 Å", "NiSb ends, before relaxing and in one cell of its face, in Sb, Ni₂ at 1.1 Å, Sb at 2.3 Å"], "other_endings": [], "bonding": "shortest distance across 2.92 Å (Sb–F, the film's atom first); contacts within 1.17 times their covalent radii and 0.7 Å of both atoms' shortest: none", "structure": {"cell_A": [[0.0, 4.997, 0.0], [-19.181, 0.0, 0.0], [0.0, 0.0, 48.0]], "symbols": "F F F Al Al F F F F F F Al Al F F F F F F Al Al F F F F F F Al Al F F F F F F Al Al F F F F F F Al Al F F F F F F Al Al F F F F F F Al Al F F F F F F Al Al F F F F F F Al Al F F F F F F Al Al F F F F F F Al Al F F F F F F Al Al F F F F F F Al Al F F F F F F Al Al F F F F F F Al Al F F F F F F Al Al F F F F F F Al Al F F F F F F Al Al F F F F F F Al Al F F F F F F Al Al F F F F F F Al Al F F F F F F Al Al F F F F F F Al Al F F F Sb Ni Ni Sb Sb Ni Ni Sb Sb Ni Ni Sb Sb Ni Ni Sb Sb Ni Ni Sb Sb Ni Ni Sb Sb Ni Ni Sb Sb Ni Ni Sb Sb Ni Ni Sb Sb Ni Ni Sb Sb Ni Ni Sb Sb Ni Ni Sb Sb Ni Ni Sb Sb Ni Ni Sb Sb Ni Ni Sb Sb Ni Ni Sb Sb Ni Ni Sb Sb Ni Ni Sb Sb Ni Ni Sb Sb Ni Ni Sb", "substrate_atoms": 192, "positions_from_the_learned_potential_A": [[-10.07, 1.12, 6.6], [-12.87, 2.05, 7.98], [-13.28, 4.5, 7.92], [-9.56, 0.99, 8.18], [-11.99, 3.46, 8.53], [-10.96, 4.88, 8.64], [-10.54, 2.48, 8.69], [-12.53, 3.39, 10.17], [-13.92, 0.88, 10.03], [-10.55, 4.3, 11.47], [-11.03, 1.81, 11.47], [-11.98, 3.29, 11.87], [-9.58, 0.79, 11.79], [-13.43, 2.27, 12.19], [-12.94, 4.77, 12.19], [-10.07, 0.69, 13.57], [-11.5, 3.19, 13.57], [-12.94, 1.61, 14.95], [-13.43, 4.11, 14.95], [-9.59, 0.59, 15.3], [-11.99, 3.09, 15.3], [-11.03, 4.57, 15.65], [-10.55, 2.07, 15.65], [-12.47, 2.99, 17.03], [-13.9, 0.49, 17.03], [-10.55, 3.91, 18.4], [-11.03, 1.41, 18.4], [-11.99, 2.89, 18.75], [-9.59, 0.4, 18.75], [-13.43, 1.88, 19.1], [-12.94, 4.38, 19.1], [-10.07, 0.3, 20.48], [-11.5, 2.8, 20.48], [-12.92, 1.21, 21.88], [-13.42, 3.71, 21.89], [-9.57, 0.19, 22.16], [-11.97, 2.69, 22.22], [-11.01, 4.17, 22.59], [-10.51, 1.67, 22.57], [-12.42, 2.58, 24.0], [-13.87, 0.12, 23.93], [-10.56, 3.57, 25.36], [-11.03, 0.99, 25.35], [-12.0, 2.51, 25.77], [-14.37, 0.02, 25.62], [-13.47, 1.48, 26.06], [-12.98, 4.01, 26.08], [-11.48, 2.42, 27.39], [-5.28, 1.12, 6.6], [-8.07, 2.05, 7.98], [-8.48, 4.5, 7.92], [-4.76, 0.99, 8.18], [-7.2, 3.46, 8.53], [-6.16, 4.88, 8.64], [-5.74, 2.48, 8.69], [-7.74, 3.39, 10.17], [-9.12, 0.88, 10.03], [-5.76, 4.3, 11.47], [-6.24, 1.81, 11.47], [-7.19, 3.29, 11.87], [-4.79, 0.79, 11.79], [-8.63, 2.27, 12.19], [-8.15, 4.77, 12.19], [-5.28, 0.69, 13.57], [-6.71, 3.19, 13.57], [-8.15, 1.61, 14.95], [-8.63, 4.11, 14.95], [-4.8, 0.59, 15.3], [-7.19, 3.09, 15.3], [-6.24, 4.57, 15.65], [-5.75, 2.07, 15.65], [-7.68, 2.99, 17.03], [-9.11, 0.49, 17.03], [-5.75, 3.91, 18.4], [-6.24, 1.41, 18.4], [-7.19, 2.89, 18.75], [-4.8, 0.4, 18.75], [-8.63, 1.88, 19.1], [-8.15, 4.38, 19.1], [-5.28, 0.3, 20.48], [-6.71, 2.8, 20.48], [-8.12, 1.2, 21.86], [-8.61, 3.69, 21.89], [-4.77, 0.19, 22.15], [-7.17, 2.69, 22.23], [-6.21, 4.17, 22.6], [-5.73, 1.66, 22.59], [-7.64, 2.57, 24.02], [-9.02, 0.11, 23.89], [-5.78, 3.57, 25.42], [-6.24, 0.97, 25.39], [-7.22, 2.49, 25.79], [-9.58, 0.01, 25.52], [-8.7, 1.43, 26.09], [-8.26, 3.97, 26.09], [-6.75, 2.42, 27.43], [-0.48, 1.12, 6.6], [-3.28, 2.05, 7.98], [-3.69, 4.5, 7.92], [-19.15, 0.99, 8.18], [-2.4, 3.46, 8.53], [-1.37, 4.88, 8.64], [-0.94, 2.48, 8.69], [-2.94, 3.39, 10.17], [-4.33, 0.88, 10.03], [-0.96, 4.3, 11.47], [-1.44, 1.81, 11.47], [-2.39, 3.29, 11.87], [-19.17, 0.79, 11.79], [-3.84, 2.27, 12.19], [-3.35, 4.77, 12.19], [-0.48, 0.69, 13.57], [-1.91, 3.19, 13.57], [-3.35, 1.61, 14.95], [-3.84, 4.11, 14.95], [-0.0, 0.59, 15.3], [-2.4, 3.09, 15.3], [-1.44, 4.57, 15.65], [-0.96, 2.07, 15.65], [-2.88, 2.99, 17.03], [-4.31, 0.49, 17.03], [-0.96, 3.91, 18.4], [-1.44, 1.41, 18.4], [-2.4, 2.89, 18.75], [-0.0, 0.4, 18.75], [-3.84, 1.88, 19.1], [-3.35, 4.38, 19.1], [-0.48, 0.3, 20.48], [-1.91, 2.8, 20.48], [-3.33, 1.22, 21.87], [-3.83, 3.68, 21.87], [-19.17, 0.2, 22.19], [-2.36, 2.69, 22.23], [-1.43, 4.19, 22.58], [-0.94, 1.69, 22.59], [-2.82, 2.58, 24.02], [-4.23, 0.09, 23.87], [-0.96, 3.55, 25.47], [-1.46, 0.97, 25.46], [-2.39, 2.49, 25.81], [-4.76, 0.02, 25.5], [-3.91, 1.46, 26.03], [-3.44, 3.99, 26.04], [-2.02, 2.42, 27.46], [-14.87, 1.12, 6.6], [-17.66, 2.05, 7.98], [-18.08, 4.5, 7.92], [-14.35, 0.99, 8.18], [-16.79, 3.46, 8.53], [-15.75, 4.88, 8.64], [-15.33, 2.48, 8.69], [-17.33, 3.39, 10.17], [-18.71, 0.88, 10.03], [-15.35, 4.3, 11.47], [-15.83, 1.81, 11.47], [-16.78, 3.29, 11.87], [-14.38, 0.79, 11.79], [-18.22, 2.27, 12.19], [-17.74, 4.77, 12.19], [-14.87, 0.69, 13.57], [-16.3, 3.19, 13.57], [-17.74, 1.61, 14.95], [-18.22, 4.11, 14.95], [-14.39, 0.59, 15.3], [-16.78, 3.09, 15.3], [-15.83, 4.57, 15.65], [-15.34, 2.07, 15.65], [-17.27, 2.99, 17.03], [-18.7, 0.49, 17.03], [-15.34, 3.91, 18.4], [-15.83, 1.41, 18.4], [-16.78, 2.89, 18.75], [-14.39, 0.4, 18.75], [-18.22, 1.88, 19.1], [-17.74, 4.38, 19.1], [-14.87, 0.3, 20.48], [-16.3, 2.8, 20.48], [-17.72, 1.21, 21.89], [-18.22, 3.7, 21.88], [-14.38, 0.2, 22.19], [-16.76, 2.7, 22.23], [-15.82, 4.19, 22.59], [-15.31, 1.69, 22.58], [-17.21, 2.6, 23.99], [-18.7, 0.11, 23.93], [-15.31, 3.53, 25.4], [-15.84, 0.99, 25.39], [-16.77, 2.51, 25.77], [-19.14, 0.02, 25.63], [-18.28, 1.52, 26.01], [-17.74, 4.02, 26.01], [-16.38, 2.41, 27.44], [-17.02, 2.48, 41.4], [-18.94, 1.26, 40.19], [-18.94, 3.71, 40.19], [-1.67, 4.98, 39.19], [-18.94, 2.48, 37.98], [-1.67, 1.23, 36.85], [-1.67, 3.74, 36.85], [-18.94, 4.98, 35.68], [-17.02, 2.48, 34.58], [-18.92, 1.24, 33.4], [-18.92, 3.72, 33.4], [-1.66, 4.98, 32.31], [-18.9, 2.48, 31.02], [-17.01, 1.19, 29.99], [-17.02, 3.77, 30.0], [-18.98, 4.97, 28.83], [-1.67, 2.48, 41.4], [-3.59, 1.26, 40.19], [-3.59, 3.71, 40.19], [-5.51, 4.98, 39.19], [-3.59, 2.48, 37.98], [-5.51, 1.23, 36.85], [-5.51, 3.74, 36.85], [-3.59, 4.98, 35.68], [-1.67, 2.48, 34.58], [-3.59, 1.24, 33.43], [-3.58, 3.73, 33.43], [-5.51, 4.98, 32.34], [-3.57, 2.48, 31.09], [-1.66, 1.21, 30.1], [-1.67, 3.76, 30.1], [-3.61, 4.98, 29.0], [-5.51, 2.48, 41.4], [-7.43, 1.26, 40.19], [-7.43, 3.71, 40.19], [-9.35, 4.98, 39.19], [-7.43, 2.48, 37.98], [-9.35, 1.23, 36.85], [-9.34, 3.74, 36.85], [-7.43, 4.98, 35.68], [-5.51, 2.48, 34.58], [-7.43, 1.24, 33.43], [-7.43, 3.72, 33.43], [-9.35, 4.98, 32.31], [-7.44, 2.48, 31.1], [-5.5, 1.21, 30.15], [-5.51, 3.76, 30.14], [-7.42, 4.98, 29.0], [-9.34, 2.48, 41.4], [-11.26, 1.26, 40.19], [-11.26, 3.71, 40.19], [-13.18, 4.98, 39.19], [-11.26, 2.48, 37.98], [-13.18, 1.23, 36.85], [-13.18, 3.74, 36.85], [-11.26, 4.98, 35.68], [-9.34, 2.48, 34.58], [-11.27, 1.24, 33.41], [-11.27, 3.72, 33.41], [-13.19, 4.98, 32.27], [-11.29, 2.47, 31.05], [-9.35, 1.2, 30.1], [-9.35, 3.75, 30.11], [-11.24, 4.96, 28.89], [-13.18, 2.48, 41.4], [-15.1, 1.26, 40.19], [-15.1, 3.71, 40.19], [-17.02, 4.98, 39.19], [-15.1, 2.48, 37.98], [-17.02, 1.23, 36.85], [-17.02, 3.74, 36.85], [-15.1, 4.98, 35.68], [-13.18, 2.48, 34.58], [-15.1, 1.24, 33.39], [-15.1, 3.72, 33.39], [-17.01, 4.98, 32.24], [-15.12, 2.48, 31.0], [-13.2, 1.19, 30.04], [-13.19, 3.76, 30.05], [-15.07, 4.96, 28.77]], "relaxed_positions_A": [[-10.07, 1.12, 6.6], [-12.87, 2.05, 7.98], [-13.28, 4.5, 7.92], [-9.56, 0.99, 8.18], [-11.99, 3.46, 8.53], [-10.96, 4.88, 8.64], [-10.54, 2.48, 8.69], [-12.53, 3.39, 10.17], [-13.92, 0.88, 10.03], [-10.55, 4.3, 11.47], [-11.03, 1.81, 11.47], [-11.98, 3.29, 11.87], [-9.58, 0.79, 11.79], [-13.43, 2.27, 12.19], [-12.94, 4.77, 12.19], [-10.07, 0.69, 13.57], [-11.5, 3.19, 13.57], [-12.94, 1.61, 14.95], [-13.43, 4.11, 14.95], [-9.59, 0.59, 15.3], [-11.99, 3.09, 15.3], [-11.03, 4.57, 15.65], [-10.55, 2.07, 15.65], [-12.47, 2.99, 17.03], [-13.9, 0.49, 17.03], [-10.55, 3.91, 18.4], [-11.03, 1.41, 18.4], [-11.99, 2.89, 18.75], [-9.59, 0.4, 18.75], [-13.43, 1.88, 19.1], [-12.94, 4.38, 19.1], [-10.07, 0.3, 20.48], [-11.5, 2.8, 20.48], [-12.92, 1.21, 21.87], [-13.41, 3.71, 21.88], [-9.58, 0.2, 22.18], [-11.98, 2.69, 22.24], [-11.01, 4.18, 22.57], [-10.52, 1.68, 22.57], [-12.46, 2.6, 23.98], [-13.88, 0.1, 23.93], [-10.58, 3.57, 25.31], [-11.04, 1.0, 25.31], [-12.01, 2.5, 25.76], [-14.39, 0.01, 25.65], [-13.47, 1.47, 26.06], [-13.0, 3.99, 26.06], [-11.47, 2.42, 27.37], [-5.28, 1.12, 6.6], [-8.07, 2.05, 7.98], [-8.48, 4.5, 7.92], [-4.76, 0.99, 8.18], [-7.2, 3.46, 8.53], [-6.16, 4.88, 8.64], [-5.74, 2.48, 8.69], [-7.74, 3.39, 10.17], [-9.12, 0.88, 10.03], [-5.76, 4.3, 11.47], [-6.24, 1.81, 11.47], [-7.19, 3.29, 11.87], [-4.79, 0.79, 11.79], [-8.63, 2.27, 12.19], [-8.15, 4.77, 12.19], [-5.28, 0.69, 13.57], [-6.71, 3.19, 13.57], [-8.15, 1.61, 14.95], [-8.63, 4.11, 14.95], [-4.8, 0.59, 15.3], [-7.19, 3.09, 15.3], [-6.24, 4.57, 15.65], [-5.75, 2.07, 15.65], [-7.68, 2.99, 17.03], [-9.11, 0.49, 17.03], [-5.75, 3.91, 18.4], [-6.24, 1.41, 18.4], [-7.19, 2.89, 18.75], [-4.8, 0.4, 18.75], [-8.63, 1.88, 19.1], [-8.15, 4.38, 19.1], [-5.28, 0.3, 20.48], [-6.71, 2.8, 20.48], [-8.14, 1.22, 21.85], [-8.63, 3.7, 21.87], [-4.78, 0.19, 22.17], [-7.18, 2.69, 22.24], [-6.22, 4.18, 22.57], [-5.74, 1.68, 22.56], [-7.64, 2.59, 24.0], [-9.03, 0.11, 23.88], [-5.8, 3.6, 25.39], [-6.24, 1.0, 25.37], [-7.22, 2.5, 25.8], [-9.6, 0.01, 25.52], [-8.7, 1.43, 26.05], [-8.29, 3.97, 26.06], [-6.74, 2.44, 27.41], [-0.48, 1.12, 6.6], [-3.28, 2.05, 7.98], [-3.69, 4.5, 7.92], [-19.15, 0.99, 8.18], [-2.4, 3.46, 8.53], [-1.37, 4.88, 8.64], [-0.94, 2.48, 8.69], [-2.94, 3.39, 10.17], [-4.33, 0.88, 10.03], [-0.96, 4.3, 11.47], [-1.44, 1.81, 11.47], [-2.39, 3.29, 11.87], [-19.17, 0.79, 11.79], [-3.84, 2.27, 12.19], [-3.35, 4.77, 12.19], [-0.48, 0.69, 13.57], [-1.91, 3.19, 13.57], [-3.35, 1.61, 14.95], [-3.84, 4.11, 14.95], [0.0, 0.59, 15.3], [-2.4, 3.09, 15.3], [-1.44, 4.57, 15.65], [-0.96, 2.07, 15.65], [-2.88, 2.99, 17.03], [-4.31, 0.49, 17.03], [-0.96, 3.91, 18.4], [-1.44, 1.41, 18.4], [-2.4, 2.89, 18.75], [0.0, 0.4, 18.75], [-3.84, 1.88, 19.1], [-3.35, 4.38, 19.1], [-0.48, 0.3, 20.48], [-1.91, 2.8, 20.48], [-3.34, 1.22, 21.85], [-3.84, 3.69, 21.87], [-19.17, 0.2, 22.2], [-2.38, 2.69, 22.24], [-1.44, 4.18, 22.57], [-0.93, 1.69, 22.56], [-2.81, 2.58, 24.0], [-4.26, 0.11, 23.87], [-0.96, 3.57, 25.44], [-1.45, 0.98, 25.45], [-2.39, 2.5, 25.82], [-4.77, 0.03, 25.52], [-3.91, 1.47, 26.01], [-3.44, 3.99, 25.99], [-2.02, 2.45, 27.47], [-14.87, 1.12, 6.6], [-17.66, 2.05, 7.98], [-18.08, 4.5, 7.92], [-14.35, 0.99, 8.18], [-16.79, 3.46, 8.53], [-15.75, 4.88, 8.64], [-15.33, 2.48, 8.69], [-17.33, 3.39, 10.17], [-18.71, 0.88, 10.03], [-15.35, 4.3, 11.47], [-15.83, 1.81, 11.47], [-16.78, 3.29, 11.87], [-14.38, 0.79, 11.79], [-18.22, 2.27, 12.19], [-17.74, 4.77, 12.19], [-14.87, 0.69, 13.57], [-16.3, 3.19, 13.57], [-17.74, 1.61, 14.95], [-18.22, 4.11, 14.95], [-14.39, 0.59, 15.3], [-16.78, 3.09, 15.3], [-15.83, 4.57, 15.65], [-15.34, 2.07, 15.65], [-17.27, 2.99, 17.03], [-18.7, 0.49, 17.03], [-15.34, 3.91, 18.4], [-15.83, 1.41, 18.4], [-16.78, 2.89, 18.75], [-14.39, 0.4, 18.75], [-18.22, 1.88, 19.1], [-17.74, 4.38, 19.1], [-14.87, 0.3, 20.48], [-16.3, 2.8, 20.48], [-17.72, 1.21, 21.87], [-18.22, 3.7, 21.88], [-14.38, 0.2, 22.21], [-16.77, 2.7, 22.24], [-15.82, 4.19, 22.56], [-15.32, 1.69, 22.55], [-17.21, 2.59, 23.97], [-18.71, 0.1, 23.93], [-15.32, 3.53, 25.35], [-15.82, 1.0, 25.35], [-16.76, 2.51, 25.77], [-19.14, 0.03, 25.65], [-18.26, 1.52, 26.0], [-17.73, 4.03, 25.99], [-16.33, 2.42, 27.41], [-17.01, 2.46, 41.44], [-18.93, 1.23, 40.22], [-18.93, 3.68, 40.23], [-1.67, 4.96, 39.23], [-18.93, 2.46, 38.01], [-1.67, 1.21, 36.88], [-1.66, 3.72, 36.88], [-18.93, 4.96, 35.71], [-17.01, 2.46, 34.62], [-18.91, 1.21, 33.43], [-18.92, 3.71, 33.43], [-1.66, 4.96, 32.33], [-18.9, 2.46, 31.06], [-17.01, 1.17, 30.0], [-17.01, 3.75, 30.01], [-18.98, 4.95, 28.84], [-1.66, 2.46, 41.44], [-3.58, 1.23, 40.22], [-3.58, 3.68, 40.23], [-5.5, 4.96, 39.23], [-3.58, 2.46, 38.01], [-5.5, 1.21, 36.88], [-5.5, 3.72, 36.88], [-3.58, 4.96, 35.71], [-1.67, 2.46, 34.62], [-3.57, 1.21, 33.46], [-3.57, 3.71, 33.46], [-5.5, 4.96, 32.37], [-3.56, 2.46, 31.12], [-1.65, 1.18, 30.11], [-1.65, 3.74, 30.11], [-3.62, 4.96, 29.0], [-5.5, 2.46, 41.44], [-7.42, 1.23, 40.22], [-7.42, 3.68, 40.23], [-9.34, 4.96, 39.23], [-7.42, 2.46, 38.01], [-9.34, 1.21, 36.88], [-9.34, 3.72, 36.88], [-7.42, 4.96, 35.71], [-5.5, 2.46, 34.62], [-7.42, 1.21, 33.47], [-7.42, 3.71, 33.47], [-9.34, 4.96, 32.35], [-7.43, 2.46, 31.12], [-5.5, 1.19, 30.19], [-5.5, 3.74, 30.18], [-7.41, 4.96, 29.02], [-9.34, 2.46, 41.44], [-11.26, 1.23, 40.22], [-11.26, 3.68, 40.23], [-13.17, 4.96, 39.23], [-11.26, 2.46, 38.01], [-13.17, 1.21, 36.88], [-13.17, 3.72, 36.88], [-11.26, 4.96, 35.71], [-9.34, 2.46, 34.62], [-11.27, 1.21, 33.45], [-11.27, 3.7, 33.45], [-13.18, 4.96, 32.3], [-11.29, 2.46, 31.07], [-9.35, 1.18, 30.14], [-9.34, 3.73, 30.15], [-11.22, 4.95, 28.91], [-13.17, 2.46, 41.44], [-15.09, 1.23, 40.22], [-15.09, 3.68, 40.23], [-17.01, 4.96, 39.23], [-15.09, 2.46, 38.01], [-17.01, 1.21, 36.88], [-17.01, 3.72, 36.88], [-15.09, 4.96, 35.71], [-13.17, 2.46, 34.62], [-15.1, 1.21, 33.43], [-15.1, 3.7, 33.42], [-17.01, 4.96, 32.27], [-15.11, 2.46, 31.04], [-13.19, 1.17, 30.06], [-13.19, 3.74, 30.06], [-15.05, 4.94, 28.78]], "largest_force_eV_per_A": 0.095}, "notes_on_the_results": {"known_limit": "An outer plane is only partly filled on AlF₃(01-12) (which keeps F of a plane of F₂). Such a face's bare levels may be far from a real surface's, and so may the line-up where the crystals hardly bond. Against measurements of liquid metals on crystals with a gap, this method's works of separation did worse than predicting no change. They are those of ideal, clean faces, and can be many times the measured ones, above all on diamond, SiC and nitrides. Our DFT code often warns that a k-mesh, which is shifted off Γ, lacks the crystal's symmetry. For 107 bulk crystals with that warning, the HSE06 gaps were within 0.1 eV of VASP's. Its effect on the slabs is untested."}, "run_times": ["structure search with the learned potential PET-MAD and D3 (272 atoms): 1,282 s on 16 vCPUs (AMD EPYC).", "r²SCAN+rVV10 potentials and edges of a bulk crystal in our DFT code (8 atoms): 9 s on 16 vCPUs (AMD EPYC).", "HSE06 band edges of a bulk crystal in our DFT code (8 atoms): 10 s on 16 vCPUs (Intel Xeon).", "r²SCAN+rVV10 relaxation of a slab in our DFT code, 3 runs (80 to 272 atoms): 145 to 3,501 s each on 16 vCPUs (AMD EPYC).", "r²SCAN+rVV10 single point of a slab in our DFT code (272 atoms): 266 s on 60 vCPUs (AMD EPYC).", "r²SCAN+rVV10 single point of a slab in our DFT code, 2 runs (80 to 192 atoms): 126 to 165 s each on 16 vCPUs (AMD EPYC, Intel Xeon)."]}